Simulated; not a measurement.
{"reaction": "GeH4 + (CH3)2NNH2 → GeH3NHN(CH3)2 + H2", "what": "Protolysis in the gas: the CH3N(CH3)NH of (CH3)2NNH2 takes the place of H on Ge, and that leaves with its H.", "about": "One reaction of two uncharged molecules in the gas. The first is a precursor for atomic layer or chemical vapour deposition, a fragment of one or the product of its earlier exchanges, and the other a co-reactant, etchant, by-product or radical that it may meet. Such reactions run where doses overlap, and are only analogues of those on a surface. The reaction was listed by rule, so the same pair may react faster in another way, and its molecules may never have been made. Each is taken as a monomer, though some, such as BH3 and many of Al's, dimerise. Formulas show which atoms are joined, and no multiple bonds.", "method": {"program": "PySCF 2.15.1, in Gaussian basis sets with density fitting. Elements beyond Kr have scalar-relativistic core potentials, and lighter ones no relativity.", "search": "The learned potential OrbMol-v2 searched each molecule's shapes, conformers and spins. It sought the path from random guesses with the bonds half made, and by drawing the free molecules together, and followed each saddle down on both sides. Isomers of one complex are taken to interconvert freely.", "structures": "The lowest few forms of each molecule and the lowest path's saddles were relaxed in ωB97X-D3(BJ), in def2-TZVP with def2-SVP on C and H. So were that path's intermediates, and the reactants' complex and the deepest one where the potential binds them by over 34 kJ/mol, in one whole spin. That functional also gave the harmonic vibrations (by finite differences), the dipoles, the Mayer bond orders and the Hirshfeld charges, whose free atoms are spherical, spin-restricted Hartree–Fock ones.", "energies": "Single points on those structures in def2-TZVPD, with no counterpoise correction. ωB97M-V is the main method, and each molecule has the spin that is lowest in it. Open shells are unrestricted, and so is a singlet saddle, pair's complex or molecule with a partly filled d shell, where ωB97X-D3(BJ) finds that lower. Those states were tested for stability only in that functional, from which the others start. The d⁰ molecules of Cr, Ru and Os were tested too, unless a doubt says otherwise, but are taken as open shells only where all four functionals prefer that by 8 kJ/mol or more, since exact exchange favours it. Other singlet molecules are restricted and untested. r²SCAN has no exact exchange, and usually puts barriers too low. Spin–orbit coupling is left out, but for the levels of free O, OH and halogen atoms, which are from separate first-order PBE0 runs in our DFT code.", "CCSD(T)": "On restricted Hartree–Fock orbitals with a frozen core, in def2-TZVPP, plus MP2's change on going to def2-QZVPP. It isn't extrapolated to a complete basis. Transition metals' outer s and p shells, and the d shells of Ga to Br and In to I, are correlated in these valence bases with no counterpoise correction, which overbinds their saddles and complexes (by up to 26 kJ/mol, or 39%, in a few tests in MP2).", "thermal_terms": "Ideal gases at 1 bar, of rigid rotors with unscaled harmonic vibrations, each in one conformer. The entropy of modes under about 100 cm⁻¹ is damped by Grimme's formula. All the methods share these terms.", "rates": "Transition-state theory from the free reactants over each saddle, with Eckart's tunnelling. That is in series with their meeting, as hard spheres 5 Å across, and with the products' parting, by detailed balance with such a meeting (or for a single product, with its falling apart at kT/h). They're forward rates, in the limit of high pressure, with any complex in a steady state. An error of 10 kJ/mol changes one eightfold at 300 °C. The shared entropies' error can be tenfold too, and isn't in the spread."}, "known_errors": ["Against measurements on small molecules, ωB97M-V missed three of our five marks. Its reaction enthalpies are off by 7 kJ/mol on average (8%) in 27 cases with no transition metal, which passed, and by 20 (24%) in 14 with one, which missed. Its 16 rates of abstraction are off threefold on average, which passed. Its 12 other rates are off twentyfold, and their changes between like cases by 106%, which missed. The worst are its only two of transition metals: Ti(NMe2)4 with NH3 is ten million times too slow, for no known reason, and Fe(CO)4 with H2, which changes spin, 20,000 times too fast. Its 20 activation energies are off by 7 kJ/mol (42%), which missed. In that order CCSD(T), which lacks that Ti case, is off by 6%, 16%, elevenfold, eightfold and 21%. Four more cases have no calculated rate. Nearly all the rates are of silanes and germanes, and none is of Mo, W, Ru, Rh or Ir, nor of an exchange between centres, a silylation, an addition to an oxo or a transfer of O.", "In 47 random cases with a rate, most of them small, a separate search from other random starts gave one over ten times higher in 1 (2%), by 300,000 times, and over ten times lower in 2.", "DFT refines only the potential's lowest saddle for a stage, unless that fails. "], "molecules": {"GeH4": {"spin": "singlet", "reacting_bonds": ["Ge–H 1.53 Å, order 0.96"], "charges_e": ["Ge +0.24"], "dipole_D": 0.0, "symmetry_number": 12}, "(CH3)2NNH2": {"spin": "singlet", "reacting_bonds": ["H–N 1.01 Å, order 0.99"], "dipole_D": 1.7, "symmetry_number": 1}, "GeH3NHN(CH3)2": {"spin": "singlet", "reacting_bonds": ["Ge–N 1.84 Å, order 1.01; summed over that group's 2 donor atoms, 1.03"], "charges_e": ["Ge +0.33"], "dipole_D": 1.4, "symmetry_number": 1}, "H2": {"spin": "singlet", "reacting_bonds": ["H–H 0.76 Å, order 1.00"], "dipole_D": 0.0, "symmetry_number": 2}}, "reaction_enthalpy_at_298_K_kJ_mol": {"ωB97M-V": 9.7, "PW6B95-D3(BJ)": 10.4, "PBE0-D3(BJ)": 13.1, "r²SCAN-D4": 7.9, "CCSD(T)": 5.7, "range": "7.4 kJ/mol, 79% of their mean size", "signs": "agree"}, "of_which_zero_point_kJ_mol": -17.9, "reaction_entropy_at_298_K_J_mol_K": -23.1, "ωB97M-V_reaction_free_energy_at_1_bar_kJ_mol": {"100 °C": 18.4, "200 °C": 20.5, "300 °C": 22.1, "400 °C": 23.5}, "paths": [{"whole_spin": "singlet", "tries": 144, "path": "The lowest found. A lower one may exist.", "stages": [{"saddle_between": "the reactants' complex and the products' complex, by descents on the potential, whose saddle is like this one", "imaginary_mode_cm-1": "1337i", "enthalpy_over_the_free_reactants_at_298_K_kJ_mol": {"ωB97M-V": 201.8, "PW6B95-D3(BJ)": 201.3, "PBE0-D3(BJ)": 188.0, "r²SCAN-D4": 186.3, "CCSD(T)": 206.1, "range": "19.8 kJ/mol, 10% of their mean size", "signs": "agree"}, "of_which_zero_point_kJ_mol": -8.4, "entropy_at_298_K_J_mol_K": -143.1, "parting": ["Ge–H 2.05 Å, order 0.45", "H–N 1.18 Å, order 0.52"], "forming": ["Ge–N 2.01 Å, order 0.60", "H–H 1.19 Å, order 0.48"], "other_bonds_between_the_two": ["Ge–H 2.09 Å, order 0.14"], "charge_on_the_first_reactants_atoms_e": -0.14, "structure_Å": "Ge 0.00 0.00 0.00; H -0.21 -0.93 -1.25; H -1.43 0.42 0.37; H 0.49 0.61 1.89; H 0.99 1.07 -0.47; C 2.75 -2.40 1.97; H 2.80 -1.61 2.73; H 3.78 -2.69 1.70; H 2.24 -3.28 2.40; N 2.08 -1.90 0.78; C 2.02 -2.89 -0.28; H 1.47 -3.80 0.04; H 1.52 -2.47 -1.16; H 3.04 -3.18 -0.55; N 0.77 -1.47 1.14; H 0.76 -0.55 1.87; H 0.15 -2.25 1.38"}]}], "rates": {"°C": [100, 200, 300, 400], "log10_rate_constant_cm3_per_molecule_and_s": {"ωB97M-V": [-41.5, -35.7, -31.8, -29.0], "PW6B95-D3(BJ)": [-41.5, -35.6, -31.8, -29.0], "PBE0-D3(BJ)": [-39.6, -34.2, -30.5, -27.9], "r²SCAN-D4": [-39.4, -34.0, -30.4, -27.8], "CCSD(T)": [-42.1, -36.2, -32.2, -29.3], "range": [2.7, 2.2, 1.8, 1.5]}, "ωB97M-V_log10_chance_per_collision": [-32.1, -26.3, -22.5, -19.7], "ωB97M-V_limited_at_300_°C_by": "a saddle", "ωB97M-V_tunnelling_factor_at_the_highest_saddle": [4.3, 2.2, 1.7, 1.4]}, "run_times": ["search over shapes, conformers and spins, with the learned potential OrbMol-v2, 4 runs (2 to 15 atoms): 10 to 21 s each on 4 vCPUs (AMD EPYC, Intel Xeon).", "ωB97X-D3(BJ) relaxations and vibrations, and single points in four functionals, in PySCF, 3 runs (2 to 12 atoms): 8 to 291 s each on 4 vCPUs (AMD EPYC).", "ωB97X-D3(BJ) relaxations and vibrations, and single points in four functionals, in PySCF (15 atoms): 481 s on 8 vCPUs (AMD EPYC).", "search for a reaction's path, with the learned potential OrbMol-v2, 2 runs (17 atoms): 429 to 572 s each on 16 vCPUs (AMD EPYC).", "ωB97X-D3(BJ) saddle search and vibrations, and single points in four functionals, in PySCF (17 atoms): 575 s on 8 vCPUs (AMD EPYC).", "CCSD(T) in a triple-zeta basis, and MP2 in that and a quadruple-zeta one, in PySCF, 2 runs (15 to 17 atoms): 944 to 1,493 s each on 16 vCPUs (AMD EPYC, Intel Xeon).", "CCSD(T) in a triple-zeta basis, and MP2 in that and a quadruple-zeta one, in PySCF, 2 runs (2 to 5 atoms): 4 to 44 s each on 4 vCPUs (AMD EPYC).", "CCSD(T) in a triple-zeta basis, and MP2 in that and a quadruple-zeta one, in PySCF (12 atoms): 357 s on 8 vCPUs (AMD EPYC)."]}